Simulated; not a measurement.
{"property": "how strain changes a point defect's energies", "host": "orthorhombic Si2N2O", "formula": "Si2N2O", "defect": "a vacancy of Si paired with an interstitial H", "symbol": "v_Si–H_i", "method": "Plane-wave PAW DFT, in a supercell of 160 sites with one k-point away from Γ, Gaussian smearing of 0.01 eV and no symmetry, at 0 K and without vibrations, dispersion or spin–orbit coupling. Each charge starts from its own lowest site, structure and spin, which a search of many sites, rebonded shapes and random moves had found in r²SCAN and HSE06, without strain and with an older build. HSE06 relaxed the atoms to 0.005 eV/Å without strain, and to 0.01 at each strain of the series. DD-r²SCAN and r²SCAN each moved the atoms again, without strain. Each method has its own lattice and elastic constants, and its cutoff's middle is 510 eV in HSE06, 570 eV in DD-r²SCAN and 570 eV in r²SCAN. DD-r²SCAN is a dielectric-dependent global hybrid on r²SCAN, whose 31.1% of exact exchange is the inverse of r²SCAN's optical permittivity. Each relaxed cell was searched for lower electronic states, with an open shell's net spin held. A strained one starts from the unstrained structure and magnetic order, so another form may come lower under strain. Dipoles come from the stress less the perfect supercell's, averaged over the defect's own symmetry. Charged formation energies have Kumagai and Oba's correction, with r²SCAN's static permittivity and its slope in the strain. Their dipoles take the band edge's own slope, in place of the program's estimated offset.", "known_error": "Against measurements, and as a share of their mean size, HSE06 missed the volumes of 12 dopants in Si, Ge, GaAs and diamond by 20% on average, the pressure shifts of 16 levels in Si, Ge, GaAs and InP by 19%, and the traceless dipoles of 6 defects in Si and diamond by 26%, with every clear sign right. Most of those levels' shifts are largely the band's own. No other host was checked, and so no oxide or nitride.", "definitions": "Strain and stress are positive in tension. The conventional cell's a lies along x and its b in the plane of x and y, and tensors are listed as xx, yy, zz, yz, xz and xy. The elastic dipole is minus the formation energy's slope in the strain, with the atoms' chemical potentials fixed. The relaxation volume is that energy's slope in the pressure, where 1 Å³ is 6.24 meV/GPa. It's the crystal's change of volume at a fixed number of sites. An atom's listed neighbours are only its nearest, and may leave out bonds that are over about a tenth longer. So these volumes and the series leave out the new site that a vacancy's atom may take elsewhere, which its formation volume and enthalpy would include. A charged defect's values depend on where its electrons go, and have the Fermi level tied to the valence band's top unless they name the conduction band. Where a strain splits either edge, dipoles and slopes take its mean, while the series takes the highest valence state and the lowest conduction one. Under biaxial strain the crystal is a film on the named plane with a free face, and under uniaxial stress a bar along the named direction with free sides, both by linear elasticity. The values hold only for the printed form and its copies under the host's symmetry. Any form on an unlike site or along an unlike bond wasn't strained, though it can lie close in energy and have slopes of the other sign.", "notes": ["By the search it can also take the charge -3, -1 and +1, at which it wasn't strained.", "All the methods share a supercell and k-point that needn't have the host's symmetry. Where an unpaired electron has nearly equal orbitals to choose from, that can pick one or turn the dipole."], "host_crystal": {"space_group": "Cmc2_1", "a_b_c_Å": {"HSE06": [8.887, 5.506, 4.857], "DD-r²SCAN": [8.832, 5.474, 4.829], "r²SCAN": [8.885, 5.501, 4.856]}, "volume_per_atom_Å3": {"HSE06": 11.88, "DD-r²SCAN": 11.67, "r²SCAN": 11.87}, "bulk_modulus_GPa": {"HSE06": 143, "DD-r²SCAN": 147, "r²SCAN": 134}, "elastic_constants_in_HSE06_GPa": {"C11": 337, "C12": 91, "C13": 59, "C22": 260, "C23": 39, "C33": 337, "C44": 143, "C55": 64, "C66": 80}, "band_gap_eV": {"HSE06": 6.59, "DD-r²SCAN": 8.2, "r²SCAN": 5.63}, "gap_under_pressure_meV_per_GPa": {"HSE06": 57.8, "DD-r²SCAN": 63.2, "r²SCAN": 66.4}, "dipole_to_add_per_unit_charge_for_the_conduction_band_in_HSE06_eV": [11.1, 5.8, 9.1, 0.0, 0.0, 0.0]}, "states": [{"charge": -2, "net_spin_μB": 1, "structure_in_HSE06": {"point_group_within_0.04_Å": "1", "in_words": "One H lies between the sites, with 1 O at 1.00 Å. A site of Si, which in the perfect crystal has 4 neighbours at a mean 1.70 Å, is empty, with 1 O at 1.71 Å and 3 N at 1.80 to 1.89 Å from its middle. The largest moments, in μB, are 0.69 on N.", "nearest_atoms_Å": ["H 0.44 0.14 0.21", "O 1.18 0.37 -0.42", "N -0.66 -0.25 1.56", "N -0.71 -1.82 -0.98", "N -1.60 1.15 -1.00"]}, "Bader_charges_and_volumes_in_HSE06": "H +0.67 e and 1.4 Å³; the perfect host's N -2.39 e and 17.4 Å³; the perfect host's O -1.69 e and 17.7 Å³; the perfect host's Si +3.24 e and 3.0 Å³", "elastic_dipole_eV": {"HSE06": [9.6, 2.3, 9.6, -3.2, 1.5, -1.4], "DD-r²SCAN": [10.2, 2.5, 9.7, -3.3, 1.4, -1.6], "r²SCAN": [9.6, 2.6, 9.7, -3.4, 1.4, -1.2]}, "relaxation_volume_Å3": {"HSE06": 7.4, "DD-r²SCAN": 7.4, "r²SCAN": 8.0}, "relaxation_volume_with_the_Fermi_level_at_the_conduction_band_Å3": {"HSE06": -11.2, "DD-r²SCAN": -12.8, "r²SCAN": -13.3}, "slopes_of_the_formation_energy": {"meV_per_%_of_biaxial_strain": {"(0 0 1)": {"HSE06": -91, "DD-r²SCAN": -101, "r²SCAN": -98}}, "meV_per_%_of_strain_under_uniaxial_stress": {"[1 0 0]": {"HSE06": -75, "DD-r²SCAN": -81, "r²SCAN": -76}}}}], "agreement_of_the_methods": "Each of the defect's volumes and slopes has 3 methods. Of the 4 that aren't close to zero, they agree on every sign, and their range is a median 8% of the largest size.", "series_in_HSE06": {"hydrostatic_pressure": {"volume_change_%": [-1.5, 0.0, 1.5], "pressure_GPa": [2.08, 0.0, -2.21], "band_gap_eV": [6.716, 6.587, 6.467], "charge_-2": {"change_in_formation_energy_meV": [95, 0, -100], "mean_distance_from_H_to_its_1_nearest_O_Å": [1.003, 1.001, 0.997], "mean_distance_from_an_empty_site_of_Si_to_its_neighbours_Å": [1.805, 1.819, 1.836]}}, "biaxial_strain_on_(0 0 1)": {"strain_%": [-2.0, -1.0, 0.0, 1.0, 2.0], "stress_GPa": [-6.86, -3.59, 0.0, 3.87, 7.85], "volume_change_per_unit_strain": 1.71, "band_gap_eV": [6.892, 6.735, 6.587, 6.447, 6.306], "rise_of_the_valence_top_beyond_its_mean_slope_meV": [-27, -7, 0, -6, -22], "charge_-2": {"change_in_formation_energy_meV": [152, 81, 0, -104, -249], "mean_distance_from_H_to_its_1_nearest_O_Å": [1.006, 1.004, 1.001, 0.996, 0.99], "mean_distance_from_an_empty_site_of_Si_to_its_neighbours_Å": [1.785, 1.8, 1.819, 1.842, 1.871]}}, "uniaxial_stress_along_[1 0 0]": {"strain_%": [-1.0, 0.0, 1.0], "stress_GPa": [-2.97, 0.0, 3.0], "volume_change_per_unit_strain": 0.53, "band_gap_eV": [6.659, 6.587, 6.501], "charge_-2": {"change_in_formation_energy_meV": [65, 0, -84], "mean_distance_from_H_to_its_1_nearest_O_Å": [1.002, 1.001, 0.998], "mean_distance_from_an_empty_site_of_Si_to_its_neighbours_Å": [1.812, 1.819, 1.827]}}}, "run_times": ["HSE06 relaxation and search for lower states of the perfect supercell, in the DFT code (160 atoms): 24 s on one H200.", "HSE06 relaxation and search for lower states, in the DFT code (160 atoms): 34 s on one H200.", "HSE06 relaxations and searches for lower states under strain of the perfect supercell, in the DFT code, 3 runs (160 atoms): 44 to 80 s each on one H200.", "HSE06 relaxations and searches for lower states under strain, in the DFT code (160 atoms): 172 s on one H200.", "DD-r²SCAN relaxation and search for lower states of the perfect supercell, in the DFT code (160 atoms): 47 s on one H200.", "DD-r²SCAN relaxation and search for lower states, in the DFT code (160 atoms): 51 s on one H200.", "r²SCAN relaxation and search for lower states of the perfect supercell, in the DFT code (160 atoms): 101 s on 8 vCPUs (AMD EPYC).", "r²SCAN relaxation and search for lower states, in the DFT code (160 atoms): 350 s on 8 vCPUs (Intel Xeon)."]}